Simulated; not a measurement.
{"material": "P4₂/mnm TaO₂(110) on Pm-3m PbTiO₃(100)", "family": "metals on semiconductors and insulators", "design": {"substrate": "PbTiO3 Pm-3m", "film": "TaO2", "fit": 1}, "method": "One abrupt interface between two stoichiometric slabs in vacuum, at 0 K, with the film strained to the substrate. Indices are on the axes of each space group's standard setting. Each crystal was relaxed beforehand in r²SCAN+rVV10 in VASP. The learned potential PET-MAD ranked its faces and endings, and with D3 chose the arrangement, and but for magnetic metals and some other magnets set the film's thinning and inner displacements and each slab's far face, which DFT holds as they are. r²SCAN+rVV10 in our DFT code (PAW, 480 eV, dipole correction) relaxed up to 6 Å on each side of the interface, and the same atoms of each slab alone, for up to three pairs of endings. The values are those of the pair with the highest work of separation less the cost of its two cuts, which is the potential's less what the bare slabs gain in DFT. Band edges are those of the unstrained bulk crystals in HSE06, plus any spin–orbit shift from r²SCAN in VASP, lined up by the atoms' potentials in each slab's middle, and followed to the interface along any field there.", "check_against_measurements": {"summary": "The barriers were compared with published measurements on 249 pairs, whatever face was measured and with a pair's two barriers related by its measured gap, and were 0.45 eV off for electrons and 0.53 for holes (root mean square), with the largest misses on wide gaps. Their differences between two substrates under one metal beat predicting none, though for electrons only narrowly without the gaps of over 5 eV, but those between two metals on one substrate didn't: they were 0.44 eV off against 0.38, though 70% of those measured at 0.2 eV or more had the right sign. The works were compared with those of 62 pairs, mostly from liquid drops on ceramics or glass and then raised by 28% (the median by which the solid metals' calculated surface energies exceed their liquids' measured surface tensions), and were 0.76 J/m² too high on average, most of all on nitrides, SiC and diamond, and their differences were worse than predicting none (1.04 against 0.54 J/m²). The dipole is unchecked. Where two metals' barriers were calculated to differ by 0.65 eV or more, the measured difference was typically a third of that, so a ranking of metals is the calculation's, and may not hold in real contacts. The 25 electron barriers that were calculated at 0.6 eV or less, with 1.5 eV or more for holes, were 0.5 eV too low on average. About a fifth of the library was added after this comparison: most of its magnets, ordered alloys and semimetals, every crystal of over 24 atoms, and those with Pr, Nd or a noble gas. Eleven electron barriers with those metals, seven of them Cr's, were then 0.77 eV off, or 0.43 without Cr on BN, which was 2.2 eV too low. Three more were stopped unfinished.", "properties": {"electron barrier": {"bar": "missed, with an error in a change of substrate of 0.63 eV, against a bar of 0.40 and 1.31 for predicting no change", "least_change_taken_as_resolved": "0.65 eV"}, "hole barrier": {"bar": "missed, with an error in a change of substrate of 0.80 eV, against a bar of 0.40 and 1.71 for predicting no change", "least_change_taken_as_resolved": "0.8 eV"}}, "failed": {"a barrier's change between two metals on one substrate": "an error of 0.44 eV, against a bar of 0.40 and 0.38 for predicting no change", "work of separation": "an error in a change of 1.04 J/m², against a bar of 0.45 and 0.54 for predicting no change"}}, "known_limit": "Against measurements of liquid metals on crystals with a gap, this method's works of separation did worse than predicting no change. They are those of ideal, clean faces, and can be many times the measured ones, above all on diamond, SiC and nitrides.", "warnings": ["Nothing tests how far the two crystals would react in time, or whether this interface could be grown. Other faces, endings or oxygen contents can give very different values."], "caution": "Some of these results are doubtful; see the notes after them.", "substrate": {"formula": "PbTiO3", "space_group": "Pm-3m", "lattice_lengths_A": [3.93, 3.93, 3.93], "face": "(100)", "cells_in_the_ending": 1, "outer_planes_before_relaxing": "TiO₂, PbO at 2.0 Å", "on_the_relaxed_bare_face": "each element's outermost atom lies at a depth of 0.0 Å for O, 0.2 Å for Ti and 1.7 Å for Pb", "hse06_gap_eV": 2.71, "r2scan_rvv10_gap_without_spin_orbit_coupling_eV": 1.91, "spin_orbit_coupling_included": true, "bare_ionisation_energy_eV": 6.4, "bare_electron_affinity_eV": 3.7}, "film": {"formula": "TaO2", "space_group": "P4_2/mnm", "lattice_lengths_A": [4.948, 4.948, 2.853], "face": "(110)", "cells_in_the_ending": 1, "outer_planes_before_relaxing": "O, Ta₂O₂ at 1.5 Å", "on_the_relaxed_bare_face": "each element's outermost atom lies at a depth of 0.0 Å for O and 1.3 Å for Ta", "note": "The lattice lengths are the unstrained crystal's, and the bare levels the strained film's.", "bare_work_function_eV": 4.31}, "fit": "4 cells of TaO₂(110) on 5 of PbTiO₃(100), with [001] along [011], in 77.2 Å² and 221 atoms; the film is strained by −0.7% and −2.6% in the plane and +1.0% along its normal", "values": {"electron_barrier_eV": 0.07, "hole_barrier_eV": 2.64, "work_of_separation_J_per_m2": 1.94, "shortest_distance_across_A": 1.91, "interface_dipole_eV": 0.54}, "standard_errors": {"electron_barrier_eV": 0.2, "hole_barrier_eV": 0.2, "interface_dipole_eV": 0.2}, "definitions": {"electron_barrier_eV": "The substrate's conduction edge less the Fermi level.", "hole_barrier_eV": "The Fermi level less the substrate's valence edge.", "work_of_separation_J_per_m2": "The energy to part the interface into two relaxed slabs, with the film still strained.", "shortest_distance_across_A": "The shortest distance between an atom of the substrate and one of the film.", "interface_dipole_eV": "How far joining raises the film's levels against the substrate's, from where a common vacuum level puts them.", "standard_errors": "Rough allowances for tied endings, a field in a slab, charge in r²SCAN's bands or a semimetal's gap on the k-mesh. They aren't statistical, and leave out the method's own error."}, "search": ["the learned potential PET-MAD, with D3's dispersion, relaxed 32 placings of 2 pairs of endings, and has a work of separation of 2.05 J/m² for this one", "PbTiO₃ ends, before relaxing and in one cell of its face, in TiO₂, PbO at 2.0 Å", "TaO₂ ends, before relaxing and in one cell of its face, in O, Ta₂O₂ at 1.5 Å"], "other_endings": [], "bonding": "shortest distance across 1.91 Å (O–Ti, the film's atom first); contacts within 1.17 times their covalent radii and 0.7 Å of both atoms' shortest: O–Ti 3.9 per nm² at 1.91–2.01 Å, Ta–O 5.2 per nm² at 1.94 Å", "structure": {"cell_A": [[3.93, 3.93, 0.0], [-11.789, 7.859, 0.0], [0.0, 0.0, 46.08]], "symbols": "Pb O Ti O O Pb O Ti O O Pb O Ti O O Pb O Ti O O Pb O Ti O O Pb O Ti O O Pb O Ti O O Pb O Ti O O Pb O Ti O O Pb O Ti O O Pb O Ti O O Pb O Ti O O Pb O Ti O O Pb O Ti O O Pb O Ti O O Pb O Ti O O Pb O Ti O O Pb O Ti O O Pb O Ti O O Pb O Ti O O Pb O Ti O O Pb O Ti O O Pb O Ti O O Pb O Ti O O Pb O Ti O O O Ta Ta O O O O Ta Ta O O O O Ta Ta O O O O Ta Ta O O O O Ta Ta O O O O Ta Ta O O O O Ta Ta O O O O Ta Ta O O O O Ta Ta O O O O Ta Ta O O O O Ta Ta O O O O Ta Ta O O O O Ta Ta O O O O Ta Ta O O O O Ta Ta O O O O Ta Ta O O O", "substrate_atoms": 125, "positions_from_the_learned_potential_A": [[-7.42, 7.91, 6.62], [-6.03, 9.82, 6.6], [-5.77, 9.85, 8.48], [-7.9, 9.79, 8.52], [-6.02, 7.85, 8.49], [-7.65, 7.89, 10.53], [-5.98, 9.81, 10.5], [-5.89, 9.82, 12.46], [-7.86, 9.82, 12.46], [-5.89, 7.86, 12.46], [-7.86, 7.86, 14.43], [-5.89, 9.82, 14.43], [-5.89, 9.82, 16.39], [-7.86, 9.82, 16.39], [-5.89, 7.86, 16.39], [-7.86, 7.86, 18.35], [-5.89, 9.82, 18.35], [-5.92, 9.86, 20.27], [-7.84, 9.81, 20.3], [-5.89, 7.86, 20.49], [-7.86, 7.87, 22.14], [-6.15, 10.08, 22.49], [-5.72, 9.66, 24.31], [-9.21, 9.22, 25.49], [-5.91, 7.86, 23.91], [-3.49, 3.98, 6.62], [-2.1, 5.89, 6.6], [-1.84, 5.92, 8.48], [-3.97, 5.86, 8.52], [-2.09, 3.92, 8.49], [-3.72, 3.96, 10.53], [-2.05, 5.88, 10.5], [-1.96, 5.89, 12.46], [-3.93, 5.89, 12.46], [-1.96, 3.93, 12.46], [-3.93, 3.93, 14.43], [-1.96, 5.89, 14.43], [-1.96, 5.89, 16.39], [-3.93, 5.89, 16.39], [-1.96, 3.93, 16.39], [-3.93, 3.93, 18.35], [-1.96, 5.89, 18.35], [-1.98, 5.9, 20.23], [-3.94, 5.92, 20.3], [-1.96, 3.97, 20.35], [-3.93, 3.93, 22.22], [-2.15, 6.09, 22.4], [-1.7, 5.64, 24.15], [-4.89, 4.9, 25.35], [-2.01, 3.89, 24.04], [-3.49, 7.91, 6.62], [-6.03, 5.89, 6.6], [-5.77, 5.92, 8.48], [-7.9, 5.86, 8.52], [-2.09, 7.85, 8.49], [-3.72, 7.89, 10.53], [-5.98, 5.88, 10.5], [-5.89, 5.89, 12.46], [-7.86, 5.89, 12.46], [-1.96, 7.86, 12.46], [-3.93, 7.86, 14.43], [-5.89, 5.89, 14.43], [-5.89, 5.89, 16.39], [-7.86, 5.89, 16.39], [-1.96, 7.86, 16.39], [-3.93, 7.86, 18.35], [-5.89, 5.89, 18.35], [-5.87, 5.87, 20.26], [-7.85, 5.89, 20.49], [-5.91, 3.95, 20.31], [-3.91, 7.85, 22.13], [-5.62, 5.63, 22.53], [-6.06, 6.07, 24.33], [-7.86, 5.91, 23.91], [-2.56, 6.49, 25.5], [-11.35, 7.91, 6.62], [1.83, 1.96, 6.6], [-9.7, 9.85, 8.48], [-0.04, 1.93, 8.52], [-9.95, 7.85, 8.49], [-11.58, 7.89, 10.53], [1.88, 1.95, 10.5], [-9.82, 9.82, 12.46], [0.0, 1.96, 12.46], [-9.82, 7.86, 12.46], [0.0, 0.0, 14.43], [-9.82, 9.82, 14.43], [-9.82, 9.82, 16.39], [0.0, 1.96, 16.39], [-9.82, 7.86, 16.39], [0.0, 0.0, 18.35], [-9.82, 9.82, 18.35], [-9.81, 9.81, 20.23], [0.04, 1.97, 20.35], [-9.8, 7.85, 20.29], [-0.01, 0.01, 22.22], [-9.63, 9.63, 22.39], [1.72, 2.22, 24.15], [-0.03, 1.91, 24.04], [-6.88, 10.82, 25.35], [0.44, 3.98, 6.62], [-2.1, 1.96, 6.6], [-1.84, 1.99, 8.48], [-0.04, 5.86, 8.52], [1.84, 3.92, 8.49], [0.21, 3.96, 10.53], [-2.05, 1.95, 10.5], [-1.96, 1.96, 12.46], [-0.0, 5.89, 12.46], [1.96, 3.93, 12.46], [0.0, 3.93, 14.43], [-1.96, 1.96, 14.43], [-1.96, 1.96, 16.39], [-0.0, 5.89, 16.39], [1.96, 3.93, 16.39], [0.0, 3.93, 18.35], [-1.96, 1.96, 18.35], [-1.99, 1.95, 20.28], [-0.03, 5.9, 20.35], [1.97, 3.9, 20.35], [-0.05, 3.88, 22.02], [-1.94, 1.98, 22.17], [-1.97, 1.96, 24.09], [0.05, 5.96, 24.04], [2.04, 3.97, 24.04], [-2.45, 6.38, 39.48], [0.01, 3.91, 37.84], [-3.42, 5.38, 38.18], [-1.96, 3.92, 38.33], [0.03, 1.93, 38.31], [-2.44, 6.37, 36.67], [-0.0, 3.93, 36.0], [-2.45, 6.39, 34.51], [-0.98, 2.95, 34.42], [0.42, 1.56, 34.6], [-2.37, 4.34, 34.58], [0.01, 3.93, 32.95], [-2.45, 6.38, 32.48], [-0.03, 3.89, 30.94], [-3.5, 5.33, 30.9], [-2.03, 4.04, 30.99], [0.12, 1.87, 30.98], [-2.39, 6.32, 29.45], [0.02, 3.93, 28.91], [-2.45, 6.38, 27.43], [-0.98, 2.93, 27.43], [0.41, 1.48, 27.35], [-2.44, 4.32, 27.36], [0.0, 3.93, 26.11], [-9.33, 9.33, 39.48], [-6.86, 6.86, 37.84], [-10.29, 8.33, 38.18], [-8.84, 6.87, 38.33], [-6.85, 4.88, 38.31], [-9.31, 9.32, 36.67], [-6.88, 6.88, 36.0], [-9.33, 9.33, 34.51], [-7.86, 5.89, 34.42], [-6.46, 4.51, 34.6], [-9.25, 7.29, 34.58], [-6.87, 6.87, 32.95], [-9.33, 9.33, 32.48], [-6.82, 6.91, 30.95], [-10.33, 8.27, 30.91], [-8.87, 6.94, 30.99], [-6.82, 4.84, 30.98], [-9.39, 9.4, 29.44], [-6.85, 6.85, 28.99], [-9.31, 9.32, 27.42], [-7.87, 5.86, 27.51], [-6.49, 4.47, 27.61], [-9.21, 7.31, 27.61], [-6.73, 6.75, 26.11], [-4.41, 4.42, 39.48], [-1.95, 1.95, 37.84], [-1.45, 7.35, 38.18], [0.0, 5.89, 38.33], [1.99, 3.9, 38.31], [-4.4, 4.41, 36.67], [-1.97, 1.97, 36.0], [-4.42, 4.42, 34.51], [0.98, 4.91, 34.42], [2.38, 3.52, 34.6], [-0.41, 6.31, 34.58], [-1.96, 1.96, 32.95], [-4.42, 4.42, 32.48], [-1.91, 2.02, 30.94], [-1.44, 7.4, 30.92], [-0.04, 5.96, 30.97], [2.02, 3.9, 30.98], [-4.43, 4.41, 29.35], [-1.95, 1.96, 28.95], [-4.47, 4.47, 27.17], [1.01, 4.91, 27.44], [2.46, 3.53, 27.35], [-0.38, 6.37, 27.36], [-1.96, 1.97, 26.0], [-7.36, 11.29, 39.48], [-4.9, 8.83, 37.84], [-8.33, 10.29, 38.18], [-6.87, 8.84, 38.33], [-4.88, 6.85, 38.31], [-7.35, 11.28, 36.67], [-4.91, 8.85, 36.0], [-7.36, 11.3, 34.51], [-5.89, 7.86, 34.42], [-4.5, 6.47, 34.6], [-7.28, 9.25, 34.58], [-4.91, 8.84, 32.95], [-7.36, 11.3, 32.48], [-4.97, 8.8, 30.97], [-8.33, 10.4, 30.91], [-7.01, 8.93, 30.97], [-4.78, 6.8, 30.99], [-7.36, 11.29, 29.35], [-4.91, 8.87, 29.03], [-7.3, 11.23, 27.18], [-5.86, 7.87, 27.51], [-4.46, 6.49, 27.61], [-7.3, 9.21, 27.61], [-5.04, 8.97, 26.05]], "relaxed_positions_A": [[-7.42, 7.91, 6.62], [-6.03, 9.82, 6.6], [-5.77, 9.85, 8.48], [-7.9, 9.79, 8.52], [-6.02, 7.85, 8.49], [-7.65, 7.89, 10.53], [-5.98, 9.81, 10.5], [-5.89, 9.82, 12.46], [-7.86, 9.82, 12.46], [-5.89, 7.86, 12.46], [-7.86, 7.86, 14.43], [-5.89, 9.82, 14.43], [-5.89, 9.82, 16.39], [-7.86, 9.82, 16.39], [-5.89, 7.86, 16.39], [-7.86, 7.86, 18.35], [-5.89, 9.82, 18.35], [-5.92, 9.85, 20.3], [-7.85, 9.8, 20.3], [-5.89, 7.86, 20.5], [-7.86, 7.86, 22.14], [-6.14, 10.07, 22.51], [-5.73, 9.66, 24.34], [-9.23, 9.23, 25.53], [-5.89, 7.86, 23.93], [-3.49, 3.98, 6.62], [-2.1, 5.89, 6.6], [-1.84, 5.92, 8.48], [-3.97, 5.86, 8.52], [-2.09, 3.92, 8.49], [-3.72, 3.96, 10.53], [-2.05, 5.88, 10.5], [-1.96, 5.89, 12.46], [-3.93, 5.89, 12.46], [-1.96, 3.93, 12.46], [-3.93, 3.93, 14.43], [-1.96, 5.89, 14.43], [-1.96, 5.89, 16.39], [-3.93, 5.89, 16.39], [-1.96, 3.93, 16.39], [-3.93, 3.93, 18.35], [-1.96, 5.89, 18.35], [-1.98, 5.91, 20.25], [-3.94, 5.91, 20.3], [-1.96, 3.96, 20.36], [-3.9, 3.9, 22.21], [-2.15, 6.08, 22.42], [-1.7, 5.63, 24.16], [-4.91, 4.9, 25.35], [-2.02, 3.89, 24.06], [-3.49, 7.91, 6.62], [-6.03, 5.89, 6.6], [-5.77, 5.92, 8.48], [-7.9, 5.86, 8.52], [-2.09, 7.85, 8.49], [-3.72, 7.89, 10.53], [-5.98, 5.88, 10.5], [-5.89, 5.89, 12.46], [-7.86, 5.89, 12.46], [-1.96, 7.86, 12.46], [-3.93, 7.86, 14.43], [-5.89, 5.89, 14.43], [-5.89, 5.89, 16.39], [-7.86, 5.89, 16.39], [-1.96, 7.86, 16.39], [-3.93, 7.86, 18.35], [-5.89, 5.89, 18.35], [-5.87, 5.87, 20.3], [-7.86, 5.89, 20.5], [-5.92, 3.94, 20.3], [-3.93, 7.86, 22.14], [-5.65, 5.65, 22.51], [-6.06, 6.06, 24.33], [-7.86, 5.9, 23.93], [-2.57, 6.48, 25.52], [-11.35, 7.91, 6.62], [1.83, 1.96, 6.6], [-9.7, 9.85, 8.48], [-0.04, 1.93, 8.52], [-9.95, 7.85, 8.49], [-11.58, 7.89, 10.53], [1.88, 1.95, 10.5], [-9.82, 9.82, 12.46], [0.0, 1.96, 12.46], [-9.82, 7.86, 12.46], [0.0, 0.0, 14.43], [-9.82, 9.82, 14.43], [-9.82, 9.82, 16.39], [0.0, 1.96, 16.39], [-9.82, 7.86, 16.39], [0.0, 0.0, 18.35], [-9.82, 9.82, 18.35], [-9.8, 9.8, 20.25], [0.03, 1.97, 20.36], [-9.81, 7.85, 20.3], [-0.02, 0.03, 22.21], [-9.64, 9.64, 22.42], [1.7, 2.23, 24.16], [-0.04, 1.9, 24.06], [-6.89, 10.81, 25.36], [0.44, 3.98, 6.62], [-2.1, 1.96, 6.6], [-1.84, 1.99, 8.48], [-0.04, 5.86, 8.52], [1.84, 3.92, 8.49], [0.21, 3.96, 10.53], [-2.05, 1.95, 10.5], [-1.96, 1.96, 12.46], [0.0, 5.89, 12.46], [1.96, 3.93, 12.46], [0.0, 3.93, 14.43], [-1.96, 1.96, 14.43], [-1.96, 1.96, 16.39], [0.0, 5.89, 16.39], [1.96, 3.93, 16.39], [0.0, 3.93, 18.35], [-1.96, 1.96, 18.35], [-1.96, 1.97, 20.3], [-0.03, 5.89, 20.37], [1.96, 3.9, 20.36], [0.0, 3.93, 22.03], [-1.97, 1.96, 22.2], [-1.97, 1.96, 24.14], [0.04, 5.95, 24.06], [2.02, 3.97, 24.06], [-2.45, 6.38, 39.5], [0.01, 3.91, 37.86], [-3.42, 5.38, 38.2], [-1.96, 3.92, 38.35], [0.03, 1.93, 38.32], [-2.44, 6.37, 36.69], [-0.0, 3.93, 36.02], [-2.45, 6.39, 34.53], [-0.98, 2.94, 34.44], [0.41, 1.56, 34.62], [-2.37, 4.34, 34.6], [0.0, 3.92, 32.97], [-2.46, 6.38, 32.5], [-0.04, 3.88, 30.98], [-3.52, 5.32, 30.91], [-2.03, 4.06, 31.06], [0.14, 1.87, 31.03], [-2.38, 6.28, 29.46], [0.01, 3.94, 28.95], [-2.46, 6.39, 27.46], [-0.96, 2.96, 27.46], [0.38, 1.48, 27.38], [-2.44, 4.31, 27.38], [0.0, 3.93, 26.08], [-9.33, 9.33, 39.5], [-6.87, 6.86, 37.86], [-10.3, 8.33, 38.2], [-8.84, 6.87, 38.35], [-6.85, 4.88, 38.32], [-9.32, 9.32, 36.69], [-6.88, 6.88, 36.02], [-9.33, 9.33, 34.53], [-7.86, 5.89, 34.44], [-6.46, 4.5, 34.62], [-9.25, 7.29, 34.6], [-6.87, 6.87, 32.97], [-9.33, 9.33, 32.5], [-6.8, 6.92, 30.98], [-10.33, 8.25, 30.92], [-8.85, 6.96, 31.0], [-6.84, 4.82, 30.96], [-9.42, 9.42, 29.46], [-6.86, 6.83, 29.02], [-9.32, 9.33, 27.46], [-7.86, 5.9, 27.52], [-6.51, 4.47, 27.6], [-9.21, 7.32, 27.61], [-6.73, 6.74, 26.1], [-4.42, 4.41, 39.5], [-1.95, 1.95, 37.86], [-1.46, 7.35, 38.2], [0.0, 5.89, 38.35], [1.99, 3.9, 38.32], [-4.4, 4.4, 36.69], [-1.97, 1.97, 36.02], [-4.42, 4.42, 34.53], [0.98, 4.91, 34.44], [2.38, 3.52, 34.62], [-0.41, 6.3, 34.6], [-1.96, 1.96, 32.97], [-4.42, 4.42, 32.5], [-1.91, 2.03, 30.95], [-1.44, 7.4, 30.93], [-0.06, 5.94, 30.97], [2.01, 3.89, 30.98], [-4.45, 4.42, 29.34], [-1.97, 1.96, 28.96], [-4.47, 4.47, 27.19], [0.97, 4.9, 27.46], [2.44, 3.55, 27.37], [-0.39, 6.37, 27.36], [-1.96, 1.97, 26.05], [-7.36, 11.29, 39.5], [-4.9, 8.82, 37.86], [-8.33, 10.29, 38.2], [-6.88, 8.84, 38.35], [-4.89, 6.84, 38.32], [-7.35, 11.28, 36.69], [-4.92, 8.84, 36.02], [-7.37, 11.3, 34.53], [-5.9, 7.86, 34.44], [-4.5, 6.47, 34.62], [-7.29, 9.25, 34.6], [-4.91, 8.84, 32.97], [-7.37, 11.29, 32.5], [-4.97, 8.81, 30.98], [-8.34, 10.41, 30.92], [-7.04, 8.91, 30.97], [-4.74, 6.83, 31.01], [-7.35, 11.28, 29.34], [-4.93, 8.88, 29.02], [-7.32, 11.24, 27.19], [-5.89, 7.86, 27.53], [-4.48, 6.5, 27.63], [-7.31, 9.21, 27.63], [-5.05, 8.97, 26.1]], "largest_force_eV_per_A": 0.07}, "notes_on_the_results": {"warnings": ["The Fermi level has reached r²SCAN's own conduction band, whose carriers hold it back, so the barriers are less sure. The edges are read just behind the relaxed atoms.", "The joined cell has rearranged, moving an atom of O in PbTiO₃ by 2.0 Å, and another search could end elsewhere.", "The crystals have begun to react or mix, and the values include that. These atoms have lost at least half of their shortest bonds to their own crystal, and are bonded to the other: 4 O of PbTiO₃ (from Ti to Ta)."]}, "run_times": ["structure search with the learned potential PET-MAD and D3 (221 atoms): 858 s on 16 vCPUs (AMD EPYC).", "r²SCAN+rVV10 potentials and edges of a bulk crystal in our DFT code (5 atoms): 7 s on 16 vCPUs (AMD EPYC).", "HSE06 band edges of a bulk crystal in our DFT code (5 atoms): 5 s on 16 vCPUs (AMD EPYC).", "r²SCAN+rVV10 relaxation of a slab in our DFT code, 3 runs (96 to 221 atoms): 131 to 2,104 s each on 16 vCPUs (AMD EPYC).", "r²SCAN+rVV10 single point of a slab in our DFT code, 3 runs (96 to 221 atoms): 82 to 489 s each on 16 vCPUs (AMD EPYC)."]}